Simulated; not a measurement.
{"formula": "MnSb4", "space_group": "C2/m", "property": "Bader charges", "method": {"name": "r²SCAN+rVV10, with Bader's analysis of the density", "program": "our DFT code", "known_error": "In our tests on over 100 crystals, our DFT code's and VASP's mean charges of an element differed by 0.01 e in the median, and by about 0.3 e at most, in perchlorates, where our DFT code's match a calculation with all the electrons."}, "notes": ["Sites are numbered by element in the order of the structure's list, and are given only where an element's atoms differ by 0.05 e or more.", "A Bader charge is not an oxidation state: in a salt it's usually smaller, and in an alloy it also counts how the atoms share the space.", "Our own script averages the atoms' charges, and gives any maximum of the density on a bond between two like atoms of a non-metal or metalloid to those atoms.", "Electrons between the atoms, as in an electride, count as an atom's unless the density has a maximum there.", "The values leave out spin–orbit coupling.", "The remaining notes are on the crystal's structure and ground state.", "r²SCAN+rVV10 can give a metal moments that are too large, or that the real one lacks, and can choose the wrong order."], "values": {"mean_charges_e": {"Mn": 0.64, "Sb": -0.16}, "charges_of_unlike_sites_e": {"Sb1": -0.07, "Sb2": -0.25}, "mean_basin_volumes_Å3": {"Mn": 14.2, "Sb": 32.1}}, "structure": {"cell": {"a": 12.23, "b": 4.232, "c": 5.786, "beta": 107.82}, "sites": [["Mn", "2a", 0, 0, 0], ["Sb", "4i", 0.2209, 0, 0.3187], ["Sb", "4i", 0.4412, 0, 0.2385]], "relaxed_in": "r²SCAN+rVV10", "starting_structure": "a guess, made by putting other elements into another crystal's structure, and relaxing or resizing it with learned potentials"}, "ground_state": {"method": "r²SCAN+rVV10", "program": "our DFT code", "energy_above_hull_meV_per_atom": 94, "magnetic_order": "antiferromagnetic"}, "run_times": {"this_property": ["Our DFT code, r²SCAN+rVV10 single point with Bader charges (10 atoms, 384 k-points, spin-polarised): 90 s on 16 vCPUs (AMD EPYC)."]}}